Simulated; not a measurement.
{"series": "Interstitials diffusing along the coincidence interface of NiAl(110) with Ru(0001)", "what_changes": "the moving element", "about": "These values are gathered from the members' own records, and the series may have further members that aren't given here. A pair of members is compared in the methods that have both. The methods disagree on it if two put it in opposite orders, each by more than any stated margin, and it's otherwise too close to tell if one is within that margin. Signs are counted likewise. A percentage is null where the mean size is within the margin. Agreement between methods doesn't show that they're right.", "quantities": [{"quantity": "migration barrier in the easiest direction, in eV", "methods_and_checks": ["r²SCAN forms and saddles in the DFT code, from a learned potential's search, with the other methods as single points on those structures, scaled to their own lattices. They're at 0 K, with one defect in a small periodic cell. Each migration barrier counts from the lowest state in its own cell, so an interface that binds the mover can have a higher one than the crystal and still carry more. A migration barrier leaves out the cost of forming the defect. Antisites weren't sought beside a guest, while one of the host's own defects stands for any small group that was found with that atom less or more. Guests weren't tried inside the liner or cap. This sort missed its lab check, of activation energies along wires' interfaces. Differences between liners or caps were off by 0.39 eV, or 128% of their measured size. Real liners and caps are often amorphous, and ours are crystals."], "members": [{"member": "H as an interstitial", "r²SCAN": 0.38, "PBEsol": 0.39, "RPBE": 0.34}, {"member": "C as an interstitial", "r²SCAN": 1.27, "PBEsol": 1.34, "RPBE": 1.15}, {"member": "N as an interstitial", "r²SCAN": 1.17, "PBEsol": 1.19, "RPBE": 1.08}, {"member": "O as an interstitial", "r²SCAN": 0.57, "PBEsol": 0.58, "RPBE": 0.48}, {"member": "the Al interstitial", "note": "At the interface its lowest form is Al on Ni and what that has displaced, which in r²SCAN is 0.11 eV under the lowest listed one with no antisite. In the perfect crystal its lowest form is Al on Ni and what that has displaced, which in r²SCAN is 0.22 eV under the lowest listed one with no antisite. For the Al interstitial, at the interface: its lowest form has an atom on another element's site, and might come apart. For the Al interstitial, at the interface: its highest hop along [1-10] moves 8 atoms at once, by 8.8 Å in all, in a cell only 8.1 Å wide, so its barrier may depend on that width.", "r²SCAN": 0.73, "PBEsol": 0.66, "RPBE": 0.53}, {"member": "the Ni interstitial", "note": "For the Ni interstitial, at the interface: at its highest point along [001] the two sides have sheared by 0.4 Å, which one defect couldn't do to a wide interface, so that barrier may depend on the cell's width. For the Ni interstitial, at the interface: its route along [001] passes a form with an atom on another element's site, and such routes weren't sought systematically.", "r²SCAN": 1.13, "PBEsol": 1.1, "RPBE": 1.0}], "agreement": {"margin": 0.05, "all methods": {"on_each_member's_sign": {"agree": 6, "disagree": 0}, "on_each_pair's_order": {"agree": 13, "disagree": 0, "too_close_to_tell": 2}}, "PBEsol against r²SCAN": {"on_each_member's_sign": {"agree": 6, "disagree": 0}, "on_each_pair's_order": {"agree": 14, "disagree": 0, "too_close_to_tell": 1}, "mean_difference": 0.00167, "mean_absolute_difference_as_percent_of_the_mean_size": 4.0, "mean_absolute_difference_in_changes_between_members_as_percent_of_their_mean_size": 12.8}, "RPBE against r²SCAN": {"on_each_member's_sign": {"agree": 6, "disagree": 0}, "on_each_pair's_order": {"agree": 13, "disagree": 0, "too_close_to_tell": 2}, "mean_difference": -0.112, "mean_absolute_difference_as_percent_of_the_mean_size": 12.8, "mean_absolute_difference_in_changes_between_members_as_percent_of_their_mean_size": 14.3}}}, {"quantity": "segregation energy of the lowest state, in eV (negative where it's bound)", "methods_and_checks": ["r²SCAN forms and saddles in the DFT code, from a learned potential's search, with the other methods as single points on those structures, scaled to their own lattices. They're at 0 K, with one defect in a small periodic cell. Each migration barrier counts from the lowest state in its own cell, so an interface that binds the mover can have a higher one than the crystal and still carry more. A migration barrier leaves out the cost of forming the defect. Antisites weren't sought beside a guest, while one of the host's own defects stands for any small group that was found with that atom less or more. Guests weren't tried inside the liner or cap. This sort missed its lab check, of activation energies along wires' interfaces. Differences between liners or caps were off by 0.39 eV, or 128% of their measured size. Real liners and caps are often amorphous, and ours are crystals."], "members": [{"member": "H as an interstitial", "r²SCAN": -0.6, "PBEsol": -0.62, "RPBE": -0.6}, {"member": "C as an interstitial", "r²SCAN": -2.37, "PBEsol": -2.41, "RPBE": -2.21}, {"member": "N as an interstitial", "r²SCAN": -1.04, "PBEsol": -1.13, "RPBE": -1.01}, {"member": "O as an interstitial", "r²SCAN": -0.72, "PBEsol": -0.68, "RPBE": -0.63}, {"member": "the Al interstitial", "note": "At the interface its lowest form is Al on Ni and what that has displaced, which in r²SCAN is 0.11 eV under the lowest listed one with no antisite. In the perfect crystal its lowest form is Al on Ni and what that has displaced, which in r²SCAN is 0.22 eV under the lowest listed one with no antisite. For the Al interstitial, at the interface: its lowest form has an atom on another element's site, and might come apart. For the Al interstitial, at the interface: its highest hop along [1-10] moves 8 atoms at once, by 8.8 Å in all, in a cell only 8.1 Å wide, so its barrier may depend on that width. For the Al interstitial, in the perfect crystal: its lowest form has an atom on another element's site, and might come apart.", "r²SCAN": -3.08, "PBEsol": -3.03, "RPBE": -2.86}, {"member": "the Ni interstitial", "note": "For the Ni interstitial, at the interface: at its highest point along [001] the two sides have sheared by 0.4 Å, which one defect couldn't do to a wide interface, so that barrier may depend on the cell's width. For the Ni interstitial, at the interface: its route along [001] passes a form with an atom on another element's site, and such routes weren't sought systematically.", "r²SCAN": -2.03, "PBEsol": -1.98, "RPBE": -1.83}], "agreement": {"margin": 0.05, "all methods": {"on_each_member's_sign": {"agree": 6, "disagree": 0}, "on_each_pair's_order": {"agree": 14, "disagree": 0, "too_close_to_tell": 1}}, "PBEsol against r²SCAN": {"on_each_member's_sign": {"agree": 6, "disagree": 0}, "on_each_pair's_order": {"agree": 15, "disagree": 0}, "mean_difference": -0.00167, "mean_absolute_difference_as_percent_of_the_mean_size": 2.9, "mean_absolute_difference_in_changes_between_members_as_percent_of_their_mean_size": 5.6}, "RPBE against r²SCAN": {"on_each_member's_sign": {"agree": 6, "disagree": 0}, "on_each_pair's_order": {"agree": 14, "disagree": 0, "too_close_to_tell": 1}, "mean_difference": 0.117, "mean_absolute_difference_as_percent_of_the_mean_size": 7.1, "mean_absolute_difference_in_changes_between_members_as_percent_of_their_mean_size": 9.2}}}, {"quantity": "migration barrier in the easiest direction less the perfect crystal's, in eV", "methods_and_checks": ["r²SCAN forms and saddles in the DFT code, from a learned potential's search, with the other methods as single points on those structures, scaled to their own lattices. They're at 0 K, with one defect in a small periodic cell. Each migration barrier counts from the lowest state in its own cell, so an interface that binds the mover can have a higher one than the crystal and still carry more. A migration barrier leaves out the cost of forming the defect. Antisites weren't sought beside a guest, while one of the host's own defects stands for any small group that was found with that atom less or more. Guests weren't tried inside the liner or cap. This sort missed its lab check, of activation energies along wires' interfaces. Differences between liners or caps were off by 0.39 eV, or 128% of their measured size. Real liners and caps are often amorphous, and ours are crystals."], "members": [{"member": "H as an interstitial", "r²SCAN": -0.18, "PBEsol": -0.17, "RPBE": -0.16}, {"member": "C as an interstitial", "r²SCAN": 0.84, "PBEsol": 0.92, "RPBE": 0.74}, {"member": "N as an interstitial", "r²SCAN": 0.63, "PBEsol": 0.68, "RPBE": 0.68}, {"member": "O as an interstitial", "r²SCAN": 0.51, "PBEsol": 0.43, "RPBE": 0.39}, {"member": "the Al interstitial", "note": "At the interface its lowest form is Al on Ni and what that has displaced, which in r²SCAN is 0.11 eV under the lowest listed one with no antisite. In the perfect crystal its lowest form is Al on Ni and what that has displaced, which in r²SCAN is 0.22 eV under the lowest listed one with no antisite. For the Al interstitial, at the interface: its lowest form has an atom on another element's site, and might come apart. For the Al interstitial, at the interface: its highest hop along [1-10] moves 8 atoms at once, by 8.8 Å in all, in a cell only 8.1 Å wide, so its barrier may depend on that width. For the Al interstitial, in the perfect crystal: its lowest form has an atom on another element's site, and might come apart.", "r²SCAN": 0.35, "PBEsol": 0.33, "RPBE": 0.24}, {"member": "the Ni interstitial", "note": "For the Ni interstitial, at the interface: at its highest point along [001] the two sides have sheared by 0.4 Å, which one defect couldn't do to a wide interface, so that barrier may depend on the cell's width. For the Ni interstitial, at the interface: its route along [001] passes a form with an atom on another element's site, and such routes weren't sought systematically.", "r²SCAN": 0.91, "PBEsol": 0.91, "RPBE": 0.82}], "agreement": {"margin": 0.05, "all methods": {"on_each_member's_sign": {"agree": 6, "disagree": 0}, "on_each_pair's_order": {"agree": 14, "disagree": 0, "too_close_to_tell": 1}}, "PBEsol against r²SCAN": {"on_each_member's_sign": {"agree": 6, "disagree": 0}, "on_each_pair's_order": {"agree": 14, "disagree": 0, "too_close_to_tell": 1}, "mean_difference": 0.00667, "mean_absolute_difference_as_percent_of_the_mean_size": 7.0, "mean_absolute_difference_in_changes_between_members_as_percent_of_their_mean_size": 14.5}, "RPBE against r²SCAN": {"on_each_member's_sign": {"agree": 6, "disagree": 0}, "on_each_pair's_order": {"agree": 15, "disagree": 0}, "mean_difference": -0.0583, "mean_absolute_difference_as_percent_of_the_mean_size": 14.3, "mean_absolute_difference_in_changes_between_members_as_percent_of_their_mean_size": 17.8}}}, {"quantity": "activation energy of that mover's dilute flux in the easiest direction less the perfect crystal's, in eV (with the segregation energy counted)", "methods_and_checks": ["r²SCAN forms and saddles in the DFT code, from a learned potential's search, with the other methods as single points on those structures, scaled to their own lattices. They're at 0 K, with one defect in a small periodic cell. Each migration barrier counts from the lowest state in its own cell, so an interface that binds the mover can have a higher one than the crystal and still carry more. A migration barrier leaves out the cost of forming the defect. Antisites weren't sought beside a guest, while one of the host's own defects stands for any small group that was found with that atom less or more. Guests weren't tried inside the liner or cap. This sort missed its lab check, of activation energies along wires' interfaces. Differences between liners or caps were off by 0.39 eV, or 128% of their measured size. Real liners and caps are often amorphous, and ours are crystals."], "members": [{"member": "H as an interstitial", "r²SCAN": -0.78, "PBEsol": -0.79, "RPBE": -0.76}, {"member": "C as an interstitial", "r²SCAN": -1.53, "PBEsol": -1.49, "RPBE": -1.47}, {"member": "N as an interstitial", "r²SCAN": -0.41, "PBEsol": -0.45, "RPBE": -0.34}, {"member": "O as an interstitial", "r²SCAN": -0.21, "PBEsol": -0.25, "RPBE": -0.24}, {"member": "the Al interstitial", "note": "At the interface its lowest form is Al on Ni and what that has displaced, which in r²SCAN is 0.11 eV under the lowest listed one with no antisite. In the perfect crystal its lowest form is Al on Ni and what that has displaced, which in r²SCAN is 0.22 eV under the lowest listed one with no antisite. For the Al interstitial, at the interface: its lowest form has an atom on another element's site, and might come apart. For the Al interstitial, at the interface: its highest hop along [1-10] moves 8 atoms at once, by 8.8 Å in all, in a cell only 8.1 Å wide, so its barrier may depend on that width. For the Al interstitial, in the perfect crystal: its lowest form has an atom on another element's site, and might come apart.", "r²SCAN": -2.73, "PBEsol": -2.7, "RPBE": -2.62}, {"member": "the Ni interstitial", "note": "For the Ni interstitial, at the interface: at its highest point along [001] the two sides have sheared by 0.4 Å, which one defect couldn't do to a wide interface, so that barrier may depend on the cell's width. For the Ni interstitial, at the interface: its route along [001] passes a form with an atom on another element's site, and such routes weren't sought systematically.", "r²SCAN": -1.12, "PBEsol": -1.07, "RPBE": -1.02}], "agreement": {"margin": 0.05, "all methods": {"on_each_member's_sign": {"agree": 6, "disagree": 0}, "on_each_pair's_order": {"agree": 15, "disagree": 0}}, "PBEsol against r²SCAN": {"on_each_member's_sign": {"agree": 6, "disagree": 0}, "on_each_pair's_order": {"agree": 15, "disagree": 0}, "mean_difference": 0.005, "mean_absolute_difference_as_percent_of_the_mean_size": 3.1, "mean_absolute_difference_in_changes_between_members_as_percent_of_their_mean_size": 4.5}, "RPBE against r²SCAN": {"on_each_member's_sign": {"agree": 6, "disagree": 0}, "on_each_pair's_order": {"agree": 15, "disagree": 0}, "mean_difference": 0.055, "mean_absolute_difference_as_percent_of_the_mean_size": 5.8, "mean_absolute_difference_in_changes_between_members_as_percent_of_their_mean_size": 5.8}}}]}